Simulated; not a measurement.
{"formula": "Ga3Cm(BO3)4", "space_group": "R32", "property": "effective masses", "method": {"name": "r²SCAN without spin–orbit coupling or phonons, as the bare bands' conductivity masses, averaged over each edge's carriers at 300 K", "program": "The DFT code and BoltzTraP2 26.3.1"}, "notes": ["A carrier's mass is the harmonic mean over directions.", "The distance to the next band is the least at one k-point, among the states within 0.1 eV of the edge.", "A density-of-states mass is that of one band with both spins which would hold as many carriers.", "The moments are held in their order, which a real crystal may have lost at 300 K. Another order, even of nearly the same energy, can halve or double a heavy mass.", "In reality an actinide's 5f bands are much changed by spin–orbit coupling and by correlation, which are left out, so the figures for any edge that is made of them are only a rough guide.", "Coordinates of k are in the reciprocal axes of the conventional cell.", "The remaining notes are on the crystal's structure and ground state.", "Nearly all the compounds of Cm from which the hull is built are copies of like elements' compounds, so a missing competing phase is likelier than usual.", "The gap in r²SCAN is typically 20 to 30% too narrow, by our tests.", "With spin–orbit coupling a gap in r²SCAN is usually too narrow, so it needn't be nearer the real one than the gap without.", "r²SCAN can choose the wrong magnetic order, or give one to a crystal that really has none."], "caution": "Some of these results are doubtful; see the notes after them.", "structure": {"cell": {"a": 9.5, "c": 7.491}, "sites": [["Ga", "9d", 0.4479, 0, 0], ["Cm", "3a", 0, 0, 0], ["B", "3b", 0, 0, 0.5], ["B", "9e", 0.555, 0, 0.5], ["O", "9e", 0.1456, 0, 0.5], ["O", "9e", 0.4094, 0, 0.5], ["O", "18f", 0.028, 0.8126, 0.187]], "relaxed_in": "r²SCAN", "starting_structure": "a guess, made by putting other elements into another crystal's structure, with its cell estimated from like compounds, by learned potentials and a fit to DFT's volumes"}, "values": {"electron_mass_mₑ": 14, "electron_masses_by_direction_mₑ": {"in the ab plane": 13, "along c": 16}, "electron_density_of_states_mass_mₑ": 7.1, "effective_density_of_conduction_states_at_300_K_per_cm3": 4.8e+20, "conduction_bottom_at": "near k = (0, 0, 0.76)", "distance_to_the_next_conduction_band_of_its_spin_eV": 0.01, "distance_to_the_conduction_bottom_of_the_other_spin_eV": 0.68, "hole_mass_mₑ": 5.4, "hole_masses_by_direction_mₑ": {"in the ab plane": 4.1, "along c": 13}, "hole_density_of_states_mass_mₑ": 6.1, "effective_density_of_valence_states_at_300_K_per_cm3": 3.8e+20, "valence_top_at": "zone-boundary point k = (0.5, 0.5, 0)", "distance_to_the_next_valence_band_of_its_spin_eV": 0.06, "distance_to_the_valence_top_of_the_other_spin_eV": 0.23}, "ground_state": {"method": "r²SCAN", "program": "dft", "energy_above_hull_meV_per_atom": 6, "magnetic_order": "ferromagnetic", "kind_of_order_is_decided_in_this_method": false}, "notes_on_the_results": {"notes": ["HSE06 puts the conduction bottom at Γ, so the electrons' masses may differ from these.", "The remaining notes are on the crystal's structure and ground state.", "The magnetic order is undecided, since the lowest states are too close to rank with confidence.", "The gap depends on the order: in r²SCAN and on the same k-points, another state, with opposed spins and no net moment, has a gap that is 0.09 eV wider."], "on_the_method": {"known_error": "We have no test on magnets or on bands as narrow as its electrons' and holes', whose masses depend strongly on the functional, and whose real carriers often hop as small polarons."}}, "run_times": {"this_property": ["r²SCAN single point with band energies, 5 runs (20 atoms, 6×6×6 k-mesh, spin-polarised): from 24 s (bands at 44 k-points) to 2.3 min (bands at 320 k-points) on 16 vCPUs, summing to 6.8 min.", "BoltzTraP2, band interpolation and Boltzmann transport (20 atoms, 14 bands, 239 irreducible k-points): 9 s on 4 vCPUs (AMD EPYC).", "Together these used 1.8 vCPU-hours."]}}